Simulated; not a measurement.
{"title": "Electromigration barriers: the Al vacancy in RhAl", "crystal": {"formula": "RhAl", "structure": "CsCl type", "space group": "Pm-3m (221)", "r²SCAN conventional cell's edges in Å, and its angles": [2.978, 2.978, 2.978, 90.0, 90.0, 90.0]}, "method": "Plane-wave PAW DFT in our DFT code, in a periodic cell of 108 sites, at the perfect crystal's lattice at 0 K, with no spin–orbit coupling or zero-point energy. The learned potential PET-MAD proposed the starting structures, and gives none of the values. Structures and vibrations are r²SCAN's, without spin, with 0.25 eV of Gaussian smearing and k-points about 0.25 Å⁻¹ apart. Energies are single points on an interpolated mesh that is three times as fine, extrapolated from 0.15 eV of smearing to none, each with a search for lower electronic and magnetic states at 0.35 Å⁻¹. PBEsol and RPBE take those structures, scaled to their own volumes of the crystal. The smooth cutoff's middle is 450 eV in r²SCAN and 360 eV in the others. Each energy is corrected to zero pressure, by r²SCAN's stress and bulk modulus.", "lab_check": "This method missed its lab check. The main method differed from the measured values of 12 energies of vacancies' formation and migration by 12% on average; 5 elements' activation energies of self-diffusion by 3% on average; 5 elements' diffusion coefficients at high temperatures by a factor of 6.9 on average (all too low); 7 tracers' activation energies in compounds by 27% on average (5 too high); and 4 tracers' diffusion coefficients in compounds by a factor of 110 on average (all too low). Those are in Al, Co, Cu, Mo, MoSi2, Ni2Si, Ni3Al, NiAl, TiAl and W, and we found no firm value for Ru, Rh or Ir. Only the compounds' tracers were outside our limits. Compounds were taken as exactly stoichiometric, though a slight excess of one element can move their energies by more than these misses.", "our_tests": "In r²SCAN, in five or six crystals of high symmetry, cells of over twice the size moved 24 single defects' formation energies by 2% on average (0.13 eV at most), and 10 vacancies' barriers by 2% (0.08 eV). One of those cells' 9 searches for an interstitial missed its lowest form, by 0.2 eV. Denser k-points moved such energies by under 1% on average, and prefactors by up to threefold. A second search, on another potential, repeated 20 of 20 defects' barriers, and VASP's single points differed on 13 by under 1% on average (0.04 eV at most). A search can still miss a lower form or route. ", "about": "As this defect travels it carries 1 Al atom the other way. A migration barrier is the highest saddle of the lowest route found on which the defect advances without end, over the lowest form that has the same atoms, which needn't lie on that route. How much it carries depends on its number too, so the activation energy adds its formation energy, with atoms taken from or given to the bulk. That is an effective energy at 300 °C, with the chemical potentials that the bulk's single defects set at the exact composition. Rates are from classical harmonic transition-state theory, with the forms in equilibrium with each other, and are poor for barriers under about 0.15 eV. All methods use r²SCAN's vibrations of all the free atoms, in which any mode under 1.0 THz counts as that, but for a saddle's unstable one. Diffusion is that of a walk on the listed hops. A hop with no prefactor of its own takes that of r²SCAN's limiting one, and a form with no vibrations of its own takes the entropy of r²SCAN's lowest. The walk's count of parallel paths can be threefold off. The temperatures stand for a working chip, an accelerated test and the hottest step in making its wiring, at zero pressure. The current's force isn't calculated here. Lengths are in Å, volumes in Å³, charges in e and moments in μB. Bader charges are rough, and are left out where the program found their basins unstable.", "search": {"about": "The potential tried hops of near atoms of either element into an empty site, and of two in a chain where one alone fell back. The defect had to stay within about 5 Å across, with at most three further misplaced atoms or empty sites. It sought no saddle over 7 eV. r²SCAN screened the likely hops by single points, and refined the lowest routes by climbing-image elastic bands.", "on the potential": {"forms": 6, "elastic bands": 15}, "in r²SCAN": {"single points": 2, "relaxations": 1, "elastic bands": 1}}, "effective formation energy of its lowest form, eV": {"r²SCAN": 0.84, "PBEsol": 0.93, "RPBE": 0.76, "spread": "0.17 eV, or 21% of their mean size"}, "supercell": [[8.9356, 8.9356, 0.0], [8.9356, 0.0, 8.9356], [8.9356, -8.9356, 0.0]], "perfect crystal, in r²SCAN": {"Al": {"mean Bader charge": 2.15, "mean Bader volume": 4.8}, "Rh": {"mean Bader charge": -2.15, "mean Bader volume": 21.7}}, "forms, with energies over each method's lowest": [{"form": 1, "energy, eV": {"r²SCAN": 0.0, "PBEsol": 0.0, "RPBE": 0.0}, "in r²SCAN": {"parts": [{"part": "Al vacancy", "neighbours": {"Rh": "8 at 2.59", "Al": "6 at 2.92"}, "neighbours in the perfect cell": {"Rh": "8 at 2.58", "Al": "6 at 2.98"}, "neighbours' mean Bader charges": {"Rh": -2.0, "Al": 2.09}}], "structure": {"elements, in order": "Al53Rh54", "positions": [[4.4552, -1.4766, 1.4893], [4.4079, 1.4894, 1.4893], [13.3908, -7.4463, 4.4552], [13.3909, -4.4804, 1.4894], [7.4591, -4.4806, 1.4893], [7.4454, -1.4902, 1.4893], [7.4461, -1.4895, 4.4681], [7.4435, 1.4893, 1.4893], [7.4455, 1.4893, 4.4688], [16.3947, -7.4464, 7.4591], [7.4454, 4.4688, 1.4894], [16.3818, -4.4676, 4.4682], [16.3946, -1.4767, 1.4893], [10.425, -4.5278, 1.4893], [10.4249, -4.4804, 4.4552], [10.4249, -1.4921, 1.4893], [10.4249, -1.4902, 4.4688], [10.4249, -1.4766, 7.459], [10.4249, 1.4892, 1.4893], [10.4249, 1.4893, 4.4707], [10.4251, 1.4893, 7.5065], [10.4249, 4.4706, 1.4893], [10.4249, 4.4687, 4.4688], [19.3606, -4.4805, 7.459], [10.4249, 7.5064, 1.4894], [19.3605, -1.4766, 4.4551], [13.3877, -4.4835, 4.4523], [13.4036, -4.4676, 7.4462], [13.4044, -1.4902, 1.4893], [13.4037, -1.4896, 4.4681], [13.3877, -1.4736, 7.4621], [13.4063, 1.4892, 1.4893], [13.4044, 1.4893, 4.4687], [13.3908, 1.4893, 7.459], [13.4043, 4.4687, 1.4893], [13.4037, 4.4681, 4.468], [13.3879, 4.4522, 7.462], [13.3878, 7.4621, 4.4521], [22.3393, -1.4895, 7.4461], [16.3978, -4.4836, 7.4622], [16.3977, -1.4736, 4.4522], [16.3817, -1.4896, 7.4462], [16.442, 1.4893, 1.4892], [16.3946, 1.4892, 4.4552], [16.381, 1.4893, 7.4454], [16.3977, 4.4522, 4.4521], [16.3818, 4.4681, 7.4461], [16.3978, 7.4621, 7.4621], [19.3605, -1.4902, 7.4454], [19.3606, 1.4892, 4.4078], [19.3605, 1.4892, 7.4435], [19.3605, 4.4687, 7.4455], [22.34, 1.4892, 7.4455], [-0.0068, -0.0071, -0.0069], [2.9751, -2.9869, 0.0034], [2.9855, -0.007, -0.0069], [2.9856, -0.0068, 2.9855], [2.9858, 2.9857, -0.007], [5.9487, -5.9605, 0.0034], [5.957, -2.9786, 0.0004], [5.9571, -2.9785, 2.9781], [5.9653, 0.0034, 0.0034], [5.9654, 0.0035, 2.9752], [5.9571, 0.0004, 5.9571], [5.9654, 2.9752, 0.0034], [5.9654, 2.9752, 2.9753], [5.9571, 5.9571, 0.0004], [8.9288, -5.9501, -0.0069], [8.9288, -5.9501, 2.9857], [8.939, -2.9703, 0.0034], [8.939, -2.9703, 2.9751], [8.936, -2.9785, 5.9571], [8.9376, 0.002, 0.002], [8.9376, 0.002, 2.9766], [8.939, 0.0034, 5.9489], [8.9376, 2.9765, 0.002], [8.9376, 2.9765, 2.9766], [8.9391, 2.9752, 5.9489], [8.939, 5.9488, 0.0034], [8.939, 5.9488, 2.9753], [11.9212, -5.95, 2.9856], [11.9107, -5.9605, 5.9655], [11.9109, -2.9703, 0.0034], [11.9108, -2.9703, 2.9752], [11.9138, -2.9786, 5.9572], [11.9122, 0.002, 0.002], [11.9122, 0.002, 2.9766], [11.9109, 0.0034, 5.9488], [11.9121, 2.9765, 0.002], [11.9122, 2.9765, 2.9766], [11.9109, 2.9752, 5.9488], [11.9108, 5.9488, 2.9752], [11.9138, 5.9571, 5.9571], [14.8927, -5.9575, 5.9572], [14.8927, -2.9786, 2.9783], [14.8927, -2.9786, 5.9572], [14.8845, 0.0033, 0.0033], [14.8844, 0.0033, 2.9752], [14.8927, 0.0004, 5.9571], [14.8844, 2.9752, 2.9752], [14.8927, 2.9782, 5.957], [14.8927, 5.9571, 5.957], [17.8717, -2.9786, 5.9572], [17.8642, -0.0069, 2.9855], [17.8746, 0.0033, 5.9653], [17.8746, 2.9751, 5.9654], [20.8464, 0.0033, 5.9653]]}}}], "hops, with energies likewise": [{"hop": 1, "from form": 1, "to form": 1, "moves": ["Al goes 2.86 Å along about ⟨100⟩, from Al's site to Al's site"], "saddle, eV": {"r²SCAN": 2.2, "PBEsol": 2.13, "RPBE": 1.94}, "r²SCAN Vineyard prefactor from form 1, THz": 2.9}], "directions": {"in any direction": {"the hops in one period of r²SCAN's route, each in some orientation and sense": [1], "limiting hop": {"r²SCAN": 1, "PBEsol": 1, "RPBE": 1}, "migration barrier, eV": {"r²SCAN": 2.2, "PBEsol": 2.13, "RPBE": 1.94, "spread": "0.26 eV, or 13% of their mean size"}, "activation energy, with its formation, eV": {"r²SCAN": 3.05, "PBEsol": 3.07, "RPBE": 2.7, "spread": "0.37 eV, or 12% of their mean size"}, "r²SCAN migration volume": 6.8, "rates": {"r²SCAN unstable mode, i THz": 6.2, "r²SCAN Vineyard prefactor from form 1, in the fixed cell, THz": 2.9, "prefactor with thermal expansion, as used, THz": 57.0, "log10 of the passages over one such saddle each way, per second, over the number of defects in the lowest form": {"100 °C": {"r²SCAN": -16.0, "PBEsol": -15.0, "RPBE": -12.5, "spread": 3.5}, "300 °C": {"r²SCAN": -5.6, "PBEsol": -5.0, "RPBE": -3.3, "spread": 2.3}, "400 °C": {"r²SCAN": -2.7, "PBEsol": -2.2, "RPBE": -0.8, "spread": 1.9}}}, "log10 of the defect's own diffusion coefficient at 300 °C, in cm²/s": {"r²SCAN": -20.7, "PBEsol": -20.0, "RPBE": -18.4}, "limiting saddle, in r²SCAN": {"moving atoms": [{"element": "Al", "off the straight line": 0.0, "neighbours": {"Rh": "4 at 2.29"}, "Bader charge": 2.04, "Bader volume": 6.3}], "structure": {"elements, in order": "Al53Rh54", "positions": [[4.4728, -1.4594, 1.4893], [2.9786, 1.4892, 1.4893], [13.4084, -7.4464, 4.4378], [13.4085, -4.4977, 1.4893], [7.4635, -4.4832, 1.4893], [7.4293, -1.4739, 1.4893], [7.4349, -1.47, 4.4486], [7.3737, 1.4893, 1.4893], [7.4292, 1.4893, 4.4524], [16.3991, -7.4464, 7.4618], [7.4293, 4.4524, 1.4893], [16.3705, -4.4871, 4.4486], [16.3991, -1.4739, 1.4893], [10.4199, -4.4977, 1.4893], [10.3895, -4.4441, 4.4916], [10.4233, -1.4848, 1.4893], [10.4205, -1.4821, 4.4607], [10.3895, -1.5131, 7.4227], [10.4188, 1.4893, 1.4893], [10.4233, 1.4893, 4.4634], [10.42, 1.4893, 7.4764], [10.4233, 4.4634, 1.4893], [10.4205, 4.4607, 4.4607], [19.3252, -4.4441, 7.4226], [10.4199, 7.4762, 1.4893], [19.3252, -1.5131, 4.4916], [13.4388, -4.444, 4.4916], [13.4078, -4.4749, 7.4535], [13.4051, -1.4848, 1.4893], [13.4078, -1.4821, 4.4607], [13.4388, -1.5131, 7.4226], [13.4095, 1.4893, 1.4893], [13.4051, 1.4893, 4.4635], [13.4084, 1.4893, 7.4764], [13.4051, 4.4634, 1.4893], [13.4078, 4.4607, 4.4607], [13.4388, 4.4916, 7.4226], [13.4388, 7.4226, 4.4916], [22.3435, -1.4821, 7.4535], [16.3934, -4.4871, 7.4657], [16.3934, -1.4699, 4.4485], [16.3706, -1.47, 7.4657], [16.4547, 1.4893, 1.4893], [16.3991, 1.4893, 4.4525], [16.3649, 1.4893, 7.4617], [16.3934, 4.4485, 4.4485], [16.3706, 4.4485, 7.4657], [16.3934, 7.4657, 7.4657], [19.3561, -1.4821, 7.4535], [19.3556, 1.4892, 4.4378], [19.3589, 1.4893, 7.4508], [19.3562, 4.4607, 7.4535], [22.3407, 1.4893, 7.4508], [0.0034, -0.0124, -0.0123], [2.9786, -3.006, 0.0007], [2.9785, -0.1274, -0.1272], [2.9785, -0.1274, 3.1058], [2.9785, 3.1059, -0.1271], [5.9578, -5.9657, 0.0087], [5.96, -2.9937, 0.0052], [5.96, -2.9937, 2.9734], [5.9537, -0.0124, -0.0123], [5.9537, -0.0123, 2.9909], [5.96, 0.0052, 5.9723], [5.9537, 2.9909, -0.0123], [5.9537, 2.9909, 2.9909], [5.96, 5.9723, 0.0052], [8.939, -5.9447, -0.0123], [8.939, -5.9447, 2.9909], [8.9327, -2.9634, 0.0052], [8.9327, -2.9633, 2.9734], [8.9197, -2.9786, 5.9571], [8.9349, 0.0086, 0.0087], [8.9349, 0.0086, 2.9699], [8.9327, 0.0052, 5.9419], [8.9349, 2.9699, 0.0087], [8.9349, 2.9699, 2.9699], [8.9327, 2.9734, 5.9419], [8.9327, 5.9419, 0.0052], [8.9327, 5.9419, 2.9734], [11.9141, -5.8297, 3.1058], [11.9142, -5.9578, 5.9844], [11.9142, -2.9511, 0.0007], [11.9142, -2.9511, 2.9779], [11.9142, -2.9785, 5.9571], [11.9142, 0.0076, 0.0076], [11.9142, 0.0076, 2.971], [11.9142, 0.0007, 5.9299], [11.9142, 2.971, 0.0076], [11.9142, 2.971, 2.971], [11.9142, 2.9779, 5.9299], [11.9142, 5.9297, 2.9779], [11.9142, 5.9571, 5.9571], [14.8956, -5.9623, 5.9723], [14.8956, -2.9634, 2.9734], [14.9087, -2.9785, 5.9571], [14.8934, 0.0086, 0.0087], [14.8934, 0.0086, 2.9699], [14.8956, 0.0052, 5.9419], [14.8934, 2.9699, 2.9699], [14.8956, 2.9734, 5.9419], [14.9087, 5.9571, 5.9571], [17.8553, -2.9785, 5.9571], [17.8746, -0.0124, 2.9909], [17.8684, 0.0052, 5.9723], [17.8684, 2.9734, 5.9723], [20.8498, 0.0007, 5.9844]]}}}}, "for reference, copper's vacancy, calculated alike": {"migration barrier, eV": {"r²SCAN": 0.81, "PBEsol": 0.82, "RPBE": 0.69}, "activation energy, with its formation, eV": {"r²SCAN": 1.96, "PBEsol": 2.07, "RPBE": 1.68}}, "run_times": ["r²SCAN relaxation of the crystal, and its stresses in each functional, in our DFT code (2 atoms): 15 s on 16 vCPUs (AMD EPYC).", "r²SCAN relaxation in our DFT code (108 atoms): 12 s on 16 vCPUs (AMD EPYC).", "r²SCAN single point, with a search for lower electronic states, in our DFT code, 3 runs (107 to 108 atoms): 18 to 20 s each on one H200.", "PBEsol single point, with a search for lower electronic states, in our DFT code, 3 runs (107 to 108 atoms): 11 to 17 s each on one H200.", "RPBE single point, with a search for lower electronic states, in our DFT code, 3 runs (107 to 108 atoms): 12 to 22 s each on one H200.", "r²SCAN vibrations in our DFT code, 4 runs (107 to 108 atoms): 10 to 55 s each on one H200.", "search for forms and paths on a learned potential (107 atoms): 232 s on 16 vCPUs (Intel Xeon).", "r²SCAN single points on proposed structures in our DFT code (107 atoms): 43 s on 16 vCPUs (AMD EPYC).", "r²SCAN relaxation in our DFT code (107 atoms): 10 s on one H200.", "r²SCAN climbing-image elastic band in our DFT code (107 atoms): 265 s on 16 vCPUs (AMD EPYC)."]}